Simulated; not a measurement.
{"formula": "LaNi8P5", "space_group": "Pmmn", "property": "plasma frequency and Fermi velocity", "method": {"name": "r²SCAN", "program": "The DFT code and BoltzTraP2 26.3.1", "known_error": "In our tests on 28 metals, its plasma frequencies missed the measured ones by 13% in the median and were mostly too high, most of all in the magnets Fe and FeSn, at 1.7 and 2.6 times the measured."}, "notes": ["BoltzTraP2 interpolated the bands from 715 irreducible k-points. The sums over the Fermi surface are at 300 K, without spin–orbit coupling. The plasma frequency is Drude's, unscreened. All electrons are taken to have one mean free path λ, which isn't calculated. Correlations that make electrons heavier are left out."], "values": {"plasma_frequency_eV": 2.72, "rms_fermi_velocity_1e5_m_per_s": 2.55, "resistivity_times_mean_free_path_1e-16_ohm_m2": 18.3, "lowest_plasma_frequency_eV": 2.13, "highest_plasma_frequency_eV": 3.38, "resistivity_times_mean_free_path_along_best_axis_1e-16_ohm_m2": 12.9, "resistivity_times_mean_free_path_along_worst_axis_1e-16_ohm_m2": 28.0}, "structure": {"origin_choice": 2, "cell": {"a": 3.628, "b": 10.36, "c": 9.374}, "sites": [["La", "2a", 0.25, 0.25, 0.1726], ["Ni", "2a", 0.25, 0.25, 0.8361], ["Ni", "2b", 0.25, 0.75, 0.5406], ["Ni", "4e", 0.25, 0.0093, 0.8925], ["Ni", "4e", 0.25, 0.079, 0.4735], ["Ni", "4e", 0.25, 0.608, 0.3018], ["P", "2a", 0.25, 0.25, 0.6068], ["P", "4e", 0.25, 0.5594, 0.6675], ["P", "4e", 0.25, 0.6336, 0.0653]], "relaxed_in": "r²SCAN", "starting_structure": "a guess, made by putting other elements into another crystal's structure, and relaxing or resizing it with learned potentials"}, "ground_state": {"method": "r²SCAN", "program": "dft", "energy_above_hull_meV_per_atom": 33, "magnetic_order": "none"}, "notes_on_the_results": {"notes": ["The plasma frequency is 3.38 eV along a, 2.52 along b and 2.13 along c, with a root mean square of 2.72. On their own k-mesh, these sums have 0.55 states per eV and atom at the Fermi level.", "The resistivity times λ is 12.9 × 10⁻¹⁶ Ω m² along a, 19.6 along b and 28.0 along c, with a harmonic mean of 18.3."]}, "run_times": {"this_property": ["r²SCAN single point with band energies, 8 runs (28 atoms, 144 k-points): from 41 s (bands at 50 k-points) to 4.2 min (bands at 320 k-points) on 16 vCPUs (Intel Xeon), summing to 13 min.", "BoltzTraP2, band interpolation and Boltzmann transport, 4 runs (28 atoms, 14 bands): from 3 s (50 irreducible k-points) to 5 s (715 irreducible k-points) on 4 vCPUs (Intel Xeon), summing to 15 s.", "Together these used 3.5 vCPU-hours."]}}